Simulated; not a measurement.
{"formula": "Y4Ni3Ge8", "space_group": "Pmm2", "property": "plasma frequency and Fermi velocity", "method": {"name": "r²SCAN", "program": "The DFT code and BoltzTraP2 26.3.1", "known_error": "In our tests on 28 metals, its plasma frequencies missed the measured ones by 13% in the median and were mostly too high, most of all in the magnets Fe and FeSn, at 1.7 and 2.6 times the measured."}, "notes": ["BoltzTraP2 interpolated the bands from 962 irreducible k-points. The sums over the Fermi surface are at 300 K, without spin–orbit coupling. The plasma frequency is Drude's, unscreened. All electrons are taken to have one mean free path λ, which isn't calculated. Correlations that make electrons heavier are left out."], "values": {"plasma_frequency_eV": 4.03, "rms_fermi_velocity_1e5_m_per_s": 5.63, "resistivity_times_mean_free_path_1e-16_ohm_m2": 18.4, "lowest_plasma_frequency_eV": 2.14, "highest_plasma_frequency_eV": 4.88, "resistivity_times_mean_free_path_along_best_axis_1e-16_ohm_m2": 12.6, "resistivity_times_mean_free_path_along_worst_axis_1e-16_ohm_m2": 57.9}, "structure": {"cell": {"a": 4.056, "b": 4.095, "c": 16.596}, "sites": [["Y", "1a", 0, 0, 0], ["Y", "1b", 0, 0.5, 0.495], ["Y", "1c", 0.5, 0, 0.7841], ["Y", "1d", 0.5, 0.5, 0.2819], ["Ni", "1a", 0, 0, 0.2033], ["Ni", "1b", 0, 0.5, 0.7104], ["Ni", "1c", 0.5, 0, 0.5665], ["Ge", "1a", 0, 0, 0.3414], ["Ge", "1a", 0, 0, 0.6388], ["Ge", "1b", 0, 0.5, 0.132], ["Ge", "1b", 0, 0.5, 0.8489], ["Ge", "1c", 0.5, 0, 0.1333], ["Ge", "1c", 0.5, 0, 0.4287], ["Ge", "1d", 0.5, 0.5, 0.639], ["Ge", "1d", 0.5, 0.5, 0.941]], "relaxed_in": "r²SCAN", "starting_structure": "a guess, made by putting other elements into another crystal's structure, and relaxing or resizing it with learned potentials"}, "ground_state": {"method": "r²SCAN", "program": "dft", "energy_above_hull_meV_per_atom": 2, "magnetic_order": "none"}, "notes_on_the_results": {"notes": ["The plasma frequency is 4.88 eV along a, 4.51 along b and 2.14 along c, with a root mean square of 4.03. On their own k-mesh, these sums have 0.36 states per eV and atom at the Fermi level.", "The resistivity times λ is 12.6 × 10⁻¹⁶ Ω m² along a, 15.1 along b and 57.9 along c, with a harmonic mean of 18.4."]}, "run_times": {"this_property": ["r²SCAN single point with band energies, 7 runs (15 atoms, 160 k-points): from 24 s (bands at 66 k-points) to 77 s (bands at 962 k-points) on 16 vCPUs (AMD EPYC), summing to 5.6 min.", "BoltzTraP2, band interpolation and Boltzmann transport, 4 runs (15 atoms, 7 bands): from 3 s (66 irreducible k-points) to 9 s (962 irreducible k-points) on 4 vCPUs (AMD EPYC), summing to 20 s.", "Together these used 91 vCPU-minutes."]}}